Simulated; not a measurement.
{"material": "C2/m Ga₂O₃(100) on I4/mcm KN₃(001)", "family": "junctions of semiconductors and insulators", "design": {"substrate": "KN3", "film": "Ga2O3", "fit": 1}, "method": "One abrupt interface between two stoichiometric slabs in vacuum, at 0 K, with the film strained to the substrate. Indices are on the axes of each space group's standard setting. Each crystal was relaxed beforehand in r²SCAN+rVV10 in VASP. The learned potential PET-MAD ranked its faces and endings, and with D3 chose the arrangement, and but for magnetic metals and some other magnets set the film's thinning and inner displacements and each slab's far face, which DFT holds as they are. r²SCAN+rVV10 in our DFT code (PAW, 480 eV, dipole correction) relaxed up to 6 Å on each side of the interface, and the same atoms of each slab alone, for up to three pairs of endings. The values are those of the pair with the highest work of separation less the cost of its two cuts, which is the potential's less what the bare slabs gain in DFT. Band edges are those of the unstrained bulk crystals in HSE06, plus any spin–orbit shift from r²SCAN in VASP, lined up by the atoms' potentials in each slab's middle, and followed to the interface along any field there.", "check_against_measurements": {"summary": "The valence offsets were compared with published measurements on 103 pairs, whatever face was measured, and the conduction offsets on 40, many of them derived from measured gaps. They were 0.91 and 0.93 eV off (root mean square). Half of the valence offsets were within 0.38 eV, but 19 missed by over 1 eV, and the worst by 3.9 eV. Sorted afterwards, those with a face that is said to be made neutral by a partly filled plane, or with a warning of a field, did no better than predicting no change, and those with a gap of over 6 eV were about 1.2 eV off. The work and the dipole are unchecked. About a fifth of the library was added after this comparison: most of its magnets, ordered alloys and semimetals, every crystal of over 24 atoms, and those with Pr, Nd or a noble gas.", "properties": {"valence offset": {"bar": "missed, with a mean error in a change of 0.92 eV, against a bar of 0.35 and 1.76 for predicting no change", "least_change_taken_as_resolved": "0.95 eV"}, "conduction offset": {"bar": "missed, with a mean error in a change of 0.70 eV, against a bar of 0.35 and 1.42 for predicting no change", "least_change_taken_as_resolved": "0.95 eV"}}}, "known_limit": "Our DFT code often warns that a k-mesh, which is shifted off Γ, lacks the crystal's symmetry. For 107 bulk crystals with that warning, the HSE06 gaps were within 0.1 eV of VASP's. Its effect on the slabs is untested.", "warnings": ["Nothing tests how far the two crystals would react in time, or whether this interface could be grown. Other faces, endings or oxygen contents can give very different values."], "caution": "Some of these results are doubtful; see the notes after them.", "substrate": {"formula": "KN3", "space_group": "I4/mcm", "lattice_lengths_A": [6.058, 6.058, 6.907], "face": "(001)", "cells_in_the_ending": 1, "outer_planes_before_relaxing": "N₃, K₂ at 1.7 Å (the cut goes through a plane of N₆, and leaves it partly filled, with N₃)", "on_the_relaxed_bare_face": "each element's outermost atom lies at a depth of 0.0 Å for N and 1.4 Å for K", "hse06_gap_eV": 5.52, "r2scan_rvv10_gap_without_spin_orbit_coupling_eV": 4.62, "spin_orbit_coupling_included": false, "bare_ionisation_energy_eV": 6.9, "bare_electron_affinity_eV": 1.38}, "film": {"formula": "Ga2O3", "space_group": "C2/m", "lattice_lengths_A": [12.235, 3.04, 5.807], "face": "(100)", "cells_in_the_ending": 1, "outer_planes_before_relaxing": "GaO₂, Ga at 1.0 Å, O₂ at 2.1 Å", "on_the_relaxed_bare_face": "each element's outermost atom lies at a depth of 0.0 Å for O and 0.3 Å for Ga", "note": "The lattice lengths are the unstrained crystal's, and the bare levels the strained film's.", "hse06_gap_eV": 4.17, "r2scan_rvv10_gap_without_spin_orbit_coupling_eV": 2.97, "spin_orbit_coupling_included": true, "bare_ionisation_energy_eV": 8.11, "bare_electron_affinity_eV": 3.94}, "fit": "2 cells of Ga₂O₃(100) on 1 of KN₃(001), with [010] along [010], in 36.7 Å² and 128 atoms; the film is strained by +4.3% and −0.3% in the plane and −2.1% along its normal", "values": {"valence_offset_eV": -0.31, "conduction_offset_eV": -1.66, "work_of_separation_J_per_m2": 0.35, "shortest_distance_across_A": 2.21, "interface_dipole_eV": 0.9, "alignment": "staggered (type II), with the lower conduction edge in Ga₂O₃ and the higher valence edge in KN₃"}, "standard_errors": {}, "definitions": {"valence_offset_eV": "The film's valence edge less the substrate's.", "conduction_offset_eV": "The film's conduction edge less the substrate's.", "work_of_separation_J_per_m2": "The energy to part the interface into two relaxed slabs, with the film still strained.", "shortest_distance_across_A": "The shortest distance between an atom of the substrate and one of the film.", "interface_dipole_eV": "How far joining raises the film's levels against the substrate's, from where a common vacuum level puts them."}, "search": ["the learned potential PET-MAD, with D3's dispersion, relaxed 32 placings, and has a work of separation of 0.36 J/m² for this one", "KN₃ ends, before relaxing and in one cell of its face, in N₃, K₂ at 1.7 Å (the cut goes through a plane of N₆, and leaves it partly filled, with N₃)", "Ga₂O₃ ends, before relaxing and in one cell of its face, in GaO₂, Ga at 1.0 Å, O₂ at 2.1 Å"], "other_endings": [], "bonding": "shortest distance across 2.21 Å (Ga–N, the film's atom first); contacts within 1.17 times their covalent radii and 0.7 Å of both atoms' shortest: Ga–N 2.7 per nm² at 2.21 Å", "structure": {"cell_A": [[6.058, 0.0, 0.0], [0.0, 6.058, 0.0], [0.0, 0.0, 57.6]], "symbols": "N N N K K N N N N N N K K N N N N N N K K N N N N N N K K N N N N N N K K N N N N N N K K N N N O O Ga Ga O O Ga Ga O O O O Ga Ga O O Ga Ga O O O O Ga Ga O O Ga Ga O O O O Ga Ga O O Ga Ga O O O O Ga Ga O O Ga Ga O O O O Ga Ga O O Ga Ga O O O O Ga Ga O O Ga Ga O O O O Ga Ga O O Ga Ga O O", "substrate_atoms": 48, "positions_from_the_learned_potential_A": [[0.01, 3.03, 6.87], [5.23, 3.86, 6.86], [0.84, 2.2, 6.88], [3.04, 3.03, 8.29], [6.06, 0.0, 8.29], [3.03, 0.0, 10.09], [6.06, 3.03, 10.0], [2.2, 0.83, 10.09], [3.86, 5.23, 10.08], [5.23, 2.2, 10.0], [0.83, 3.86, 10.0], [0.0, 0.0, 11.8], [3.03, 3.03, 11.81], [0.0, 3.03, 13.55], [3.03, 0.0, 13.55], [5.22, 3.86, 13.55], [0.84, 2.19, 13.55], [2.19, 5.22, 13.55], [3.86, 0.84, 13.55], [3.03, 3.03, 15.28], [0.0, 0.0, 15.28], [3.03, 0.0, 17.0], [0.0, 3.03, 17.0], [2.19, 0.84, 17.0], [3.86, 5.22, 17.0], [5.22, 2.19, 17.0], [0.84, 3.86, 17.0], [0.0, 0.0, 18.73], [3.03, 3.03, 18.73], [0.0, 3.03, 20.46], [3.03, 0.0, 20.46], [5.22, 3.86, 20.46], [0.84, 2.19, 20.46], [2.19, 5.22, 20.46], [3.86, 0.84, 20.46], [3.03, 3.04, 22.21], [0.01, 0.0, 22.21], [3.04, 0.01, 23.92], [6.05, 3.01, 23.98], [2.21, 0.83, 23.93], [3.87, 5.24, 23.93], [5.22, 2.18, 24.0], [0.81, 3.85, 23.96], [6.03, 6.04, 25.77], [3.02, 2.99, 25.78], [3.18, 0.14, 26.99], [2.4, 5.4, 26.7], [3.98, 0.97, 27.28], [1.08, 1.54, 50.74], [1.08, 4.12, 50.71], [2.6, 2.83, 50.46], [1.08, 5.86, 49.95], [2.6, 5.88, 48.88], [2.6, 2.8, 48.58], [1.08, 2.84, 47.56], [5.62, 5.75, 46.95], [1.08, 4.52, 46.81], [1.08, 1.14, 46.75], [2.6, 5.94, 44.96], [5.63, 2.62, 44.87], [1.08, 1.37, 44.8], [2.6, 4.29, 44.05], [1.08, 4.34, 43.01], [1.08, 1.22, 42.89], [2.59, 1.27, 41.85], [1.08, 4.19, 41.1], [2.6, 2.94, 41.02], [2.59, 5.68, 40.94], [1.08, 4.42, 39.14], [1.08, 1.1, 39.06], [2.6, 5.91, 38.98], [1.08, 2.77, 38.24], [2.6, 2.82, 37.2], [2.6, 5.76, 37.07], [1.08, 5.81, 36.03], [5.63, 2.67, 35.29], [1.08, 1.42, 35.21], [1.08, 4.16, 35.13], [2.61, 2.89, 33.33], [5.61, 5.58, 33.26], [1.08, 4.36, 33.15], [2.62, 1.21, 32.48], [1.07, 1.27, 31.52], [1.07, 4.19, 31.23], [2.58, 4.23, 30.19], [1.07, 1.21, 29.66], [2.56, 5.98, 29.48], [2.56, 2.54, 29.31], [4.11, 1.54, 50.74], [4.11, 4.12, 50.71], [5.62, 2.83, 50.46], [4.11, 5.86, 49.95], [5.63, 5.88, 48.88], [5.63, 2.8, 48.58], [4.11, 2.84, 47.56], [2.6, 5.75, 46.95], [4.11, 4.52, 46.81], [4.11, 1.14, 46.75], [5.63, 5.94, 44.96], [2.6, 2.62, 44.87], [4.11, 1.37, 44.8], [5.63, 4.29, 44.05], [4.11, 4.34, 43.01], [4.11, 1.22, 42.89], [5.62, 1.27, 41.85], [4.11, 4.19, 41.1], [5.63, 2.94, 41.02], [5.62, 5.68, 40.94], [4.11, 4.42, 39.14], [4.11, 1.1, 39.06], [5.63, 5.91, 38.98], [4.11, 2.77, 38.24], [5.63, 2.82, 37.2], [5.62, 5.76, 37.07], [4.11, 5.81, 36.03], [2.6, 2.67, 35.29], [4.11, 1.42, 35.21], [4.11, 4.16, 35.13], [5.61, 2.9, 33.34], [2.6, 5.58, 33.24], [4.11, 4.34, 33.14], [5.6, 1.21, 32.51], [4.12, 1.26, 31.43], [4.12, 4.2, 31.2], [5.63, 4.22, 30.16], [4.11, 1.21, 29.49], [5.67, 5.94, 29.34], [5.64, 2.51, 29.3]], "relaxed_positions_A": [[0.01, 3.03, 6.87], [5.23, 3.86, 6.86], [0.84, 2.2, 6.88], [3.04, 3.03, 8.29], [6.06, 0.0, 8.29], [3.03, 0.0, 10.09], [6.06, 3.03, 10.0], [2.2, 0.83, 10.09], [3.86, 5.23, 10.08], [5.23, 2.2, 10.0], [0.83, 3.86, 10.0], [0.0, 0.0, 11.8], [3.03, 3.03, 11.81], [0.0, 3.03, 13.55], [3.03, 0.0, 13.55], [5.22, 3.86, 13.55], [0.84, 2.19, 13.55], [2.19, 5.22, 13.55], [3.86, 0.84, 13.55], [3.03, 3.03, 15.28], [0.0, 0.0, 15.28], [3.03, 0.0, 17.0], [0.0, 3.03, 17.0], [2.19, 0.84, 17.0], [3.86, 5.22, 17.0], [5.22, 2.19, 17.0], [0.84, 3.86, 17.0], [0.0, 0.0, 18.73], [3.03, 3.03, 18.73], [0.0, 3.03, 20.46], [3.03, 0.0, 20.46], [5.22, 3.86, 20.46], [0.84, 2.19, 20.46], [2.19, 5.22, 20.46], [3.86, 0.84, 20.46], [3.03, 3.03, 22.2], [0.01, -0.0, 22.19], [3.04, 0.0, 23.89], [6.04, 3.01, 23.97], [2.2, 0.83, 23.9], [3.87, 5.23, 23.89], [5.21, 2.18, 23.98], [0.82, 3.84, 23.96], [6.03, 6.02, 25.73], [3.0, 2.99, 25.74], [3.2, 0.16, 26.98], [2.42, 5.41, 26.68], [3.99, 0.99, 27.28], [1.08, 1.54, 50.73], [1.08, 4.11, 50.7], [2.59, 2.82, 50.45], [1.08, 5.86, 49.94], [2.6, 5.87, 48.88], [2.59, 2.79, 48.57], [1.08, 2.83, 47.55], [5.62, 5.75, 46.94], [1.08, 4.52, 46.8], [1.08, 1.14, 46.74], [2.59, 5.94, 44.95], [5.62, 2.61, 44.86], [1.08, 1.37, 44.79], [2.59, 4.28, 44.04], [1.08, 4.33, 43.0], [1.08, 1.22, 42.88], [2.59, 1.27, 41.84], [1.08, 4.18, 41.09], [2.59, 2.94, 41.01], [2.59, 5.67, 40.93], [1.08, 4.42, 39.13], [1.08, 1.09, 39.05], [2.59, 5.9, 38.97], [1.08, 2.76, 38.23], [2.59, 2.81, 37.19], [2.59, 5.76, 37.06], [1.08, 5.81, 36.02], [5.62, 2.66, 35.28], [1.08, 1.42, 35.2], [1.08, 4.15, 35.12], [2.6, 2.9, 33.32], [5.61, 5.58, 33.26], [1.08, 4.35, 33.15], [2.62, 1.21, 32.48], [1.07, 1.26, 31.52], [1.07, 4.19, 31.24], [2.58, 4.23, 30.19], [1.07, 1.21, 29.66], [2.56, 5.98, 29.51], [2.56, 2.54, 29.31], [4.11, 1.54, 50.73], [4.11, 4.11, 50.7], [5.62, 2.82, 50.45], [4.11, 5.86, 49.94], [5.62, 5.87, 48.88], [5.62, 2.79, 48.57], [4.11, 2.83, 47.55], [2.59, 5.75, 46.94], [4.11, 4.52, 46.8], [4.11, 1.14, 46.74], [5.62, 5.94, 44.95], [2.59, 2.61, 44.86], [4.11, 1.37, 44.79], [5.62, 4.28, 44.04], [4.11, 4.33, 43.0], [4.11, 1.22, 42.88], [5.62, 1.27, 41.84], [4.11, 4.18, 41.09], [5.62, 2.94, 41.01], [5.62, 5.67, 40.93], [4.11, 4.42, 39.13], [4.11, 1.09, 39.05], [5.62, 5.9, 38.97], [4.11, 2.76, 38.23], [5.62, 2.81, 37.19], [5.62, 5.76, 37.06], [4.11, 5.81, 36.02], [2.59, 2.66, 35.28], [4.11, 1.42, 35.2], [4.11, 4.15, 35.12], [5.61, 2.9, 33.33], [2.6, 5.58, 33.24], [4.11, 4.34, 33.14], [5.6, 1.21, 32.51], [4.12, 1.26, 31.43], [4.12, 4.2, 31.21], [5.63, 4.22, 30.16], [4.11, 1.21, 29.48], [5.67, 5.94, 29.35], [5.64, 2.51, 29.31]], "largest_force_eV_per_A": 0.073}, "notes_on_the_results": {"warnings": ["KN₃'s bare levels, and so the dipole, are those of its partly filled plane, and may be far from a real surface's. So may the line-up, where the crystals hardly bond."]}, "run_times": ["structure search with the learned potential PET-MAD and D3 (128 atoms): 377 s on 16 vCPUs (AMD EPYC).", "r²SCAN+rVV10 potentials and edges of a bulk crystal in our DFT code, 2 runs (8 to 10 atoms): 4 to 6 s each on 16 vCPUs (AMD EPYC).", "HSE06 band edges of a bulk crystal in our DFT code, 2 runs (8 to 10 atoms): 10 to 11 s each on 16 vCPUs (AMD EPYC).", "r²SCAN+rVV10 relaxation of a slab in our DFT code, 3 runs (48 to 128 atoms): 79 to 368 s each on 16 vCPUs (Intel Xeon).", "r²SCAN+rVV10 single point of a slab in our DFT code, 3 runs (48 to 128 atoms): 47 to 108 s each on 16 vCPUs (Intel Xeon)."]}